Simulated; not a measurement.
{"formula": "La2Ag3Al", "space_group": "Cm", "property": "orbital make-up of the electronic states", "method": {"name": "r²SCAN, with Löwdin's projections of the states", "program": "our DFT code", "known_error": "In our tests on 61 crystals, our DFT code and VASP agreed within 0.05 eV on a centre and 1 point on a share nine times in ten, but another choice of orbitals often changes a share by 10 to 60% of itself, and typically moves a centre by 0.1 eV, or by 0.3 for an early metal's d and 0.7 for a metal's p."}, "notes": ["Our DFT code projects the states on free atoms' orbitals, made orthogonal by Löwdin's method, and our own script averages over energy, so counts and shares are approximate.", "A shell's centre is the mean energy of the middle 80% of its filled states, over all its element's atoms, and its marks are the means around their 10% and 90% points. Its count includes its share of the bonds, so a formally empty shell has one too.", "Energies are from the Fermi level, and states are counted down to −12 eV, or −17 for La 5d and Al 3p. A shell may have gaps between its marks, so its centre is a mean and needn't be a level. Weight in a distant band can pull a mark far out, and the centre too.", "Densities of states are of both spins, and are converged to about 5%, except beside narrow peaks and in dips. Those at the Fermi level are averaged over about 0.1 eV, so beside a steep edge they take in its tail.", "The rest of the states lies in shells that aren't named, such as most elements' outer s, or in no orbital, as between the atoms. Most metals' empty p shells aren't projected on, so their neighbours' counts and shares take in part of that weight.", "The d shell of La is wide enough to take in part of the neighbours' states, so its weight in the filled states and at the Fermi level can be too high.", "The f shell of La is empty in the free atom, so its count is mixed in from other states, and its weight in the filled states and at the Fermi level depends much on the projection."], "structure": {"cell": {"a": 10.87, "b": 4.732, "c": 7.522, "beta": 131.26}, "sites": [["La", "2a", 0, 0, 0], ["La", "2a", 0.0795, 0, 0.5852], ["Ag", "2a", 0.3654, 0, 0.5716], ["Ag", "2a", 0.3891, 0, 0.1866], ["Ag", "2a", 0.7019, 0, 0.0135], ["Al", "2a", 0.712, 0, 0.4042]], "relaxed_in": "r²SCAN", "starting_structure": "a guess, made by putting other elements into another crystal's structure, and relaxing or resizing it with learned potentials"}, "values": {"filled_shells": {"La 5d": {"electrons_per_atom": 2.2, "centre_eV": -2.05, "lower_mark_eV": -5.6, "upper_mark_eV": -0.3}, "La 4f": {"electrons_per_atom": 0.2, "centre_eV": -1.61, "lower_mark_eV": -5.4, "upper_mark_eV": -0.2}, "Ag 4d": {"electrons_per_atom": 9.7, "centre_eV": -5.19, "lower_mark_eV": -5.8, "upper_mark_eV": -4.3}, "Al 3p": {"electrons_per_atom": 2.4, "centre_eV": -1.91, "lower_mark_eV": -5.1, "upper_mark_eV": -0.3}}, "states_at_the_fermi_level_per_eV_per_atom": 0.64, "mean_states_per_eV_per_atom_in_ranges_from_the_fermi_level": {"−1.5 to 0 eV": 0.53, "−0.3 to 0 eV": 0.53, "0 to 0.3 eV": 0.88, "0 to 1.5 eV": 0.82}, "shares_at_the_fermi_level_percent": {"La 5d": 53, "Al 3p": 15, "La 4f": 6, "Ag 4d": 4, "the rest": 22}, "states_at_the_fermi_level_per_eV_per_atom_of_its_element": {"La 5d": 1.01, "La 4f": 0.11, "Ag 4d": 0.051, "Al 3p": 0.59}}, "ground_state": {"method": "r²SCAN", "program": "our DFT code", "energy_above_hull_meV_per_atom": 16, "magnetic_order": "none"}, "notes_on_the_results": {"notes": ["Within 1.5 eV of the Fermi level the density of states, per eV and atom and averaged over about 0.1 eV, is highest (1.09) at +0.75 eV. It stays above half of that from −0.08 to +1.13 eV. Within 1.5 eV of the Fermi level it is lowest (0.26) at −1.40 eV."]}, "run_times": {"this_property": ["Our DFT code, r²SCAN single point with density of states (6 atoms, 9×9×9 k-mesh, 16×16×16 k-mesh for the density of states): 81 s on 16 vCPUs (AMD EPYC)."]}}